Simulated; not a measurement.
{"series": "Thermal ALD from TiCpCl3 and Al(CH3)3", "what_changes": "the film or its face", "about": "These values are gathered from the members' own records, and the series may have further members that aren't given here. A pair of members is compared in the methods that have both. The methods disagree on it if two put it in opposite orders, each by more than any stated margin, and it's otherwise too close to tell if one is within that margin. Signs are counted likewise. A percentage is null where the mean size is within the margin. Agreement between methods doesn't show that they're right.", "quantities": [{"quantity": "the lowest temperature at which one dose of the precursor by itself leaves a C atom a nm² in broken ligands, in K", "methods_and_checks": ["Our own mean-field simulations of thermal ALD on one face of the film, every 25 °C from 50 to 650 °C, with rate constants from plane-wave DFT: rev-vdW-DF2's structures and vibrations, and each functional's single points. Doses are 10 Pa of the precursor for 2 s and 100 Pa of each co-reactant for 10 s. optB88-vdW is close kin to rev-vdW-DF2, and RPBE has no dispersion, which can give a molecule a false barrier to landing. The model has only the film's own surface and buries free carbon only where a quantity says so, so it can miss the decomposition that ends a real window. It assumes that by-products never return, so that an uphill cycle can run, that a dose of Si or B limits itself, and that just one layer of a compound film can react in a cycle, and mixes freely. It also assumes that H and a co-reactant's own species don't crowd the precursor's, though in DFT's layers they do. Many windows rest on that, so a note gives rev-vdW-DF2's value with shared crowding where it differs. Each cycle has its own list of steps, whose choice can change a carbon-bearing precursor's growth hundreds of times, and decide whether there is any. A full layer can jam, since a step's products need their whole size in it, which can give a false lack of growth. Growth can be very sensitive to those sizes: making one residue 7% smaller cut one cycle's a hundredfold, and giving fragments that differ only in H their own sizes, in place of one, moved some onsets by over 200 K, in several functionals alike. Growth counts as the film's where it's near its composition, the precursor doesn't go on depositing with its residues, and no one foreign solid stays favoured, with over one atom a nm² of its foreign elements on the face, through all the doses (in unlimited growth, the precursor's) of the last cycle, or of most of the last ones where they swing. One usually is after some dose, so a real film may be impure. Growth doesn't count as self-limited where a longer dose of the precursor, or of a co-reactant with Al or Zn, was found to raise the deposit steeply, to several layers. All four functionals put every checked deposition from a halide, a carbonyl or RuO4 too far uphill, by about half of its enthalpy's mean size, so a lack of growth, or etching, may be false even where they agree. This model missed our pass mark against published processes (70% of each outcome right, and temperatures within 50 K, better than guessing their median and 75% in order). So did an earlier version, whose cases guided its changes. It ran at its own doses, on flat faces, and is fitted to no case, but wasn't built blind to any. Growth counted, self-limited or not, at any temperature that the paper tried, unless one foreign solid stayed favoured. The figures are rev-vdW-DF2's. Its new cases are too few for a pass. Of 6 processes that grew the metal, it grew it in 3, but all of those are just old cases with one more dose. In 6 that grew an oxide or a nitride, it grew no metal, but nothing else either. For 7 precursors, its temperatures of decomposition were a mean 219 K from the published ones (42% of the absolute temperature; +162 K with its sign), or 120 K (23%; +40 K) if their carbon can become graphite, against 85 K for guessing their median. Many of the published ones are only upper bounds, and one is disputed. On the old cases, which are no test of the changes, it grew the metal in 19 of the 24 that did (RPBE in 4, and rev-vdW-DF2 in 2 if every adsorbate crowds every other), and wrongly in 3 of the 11 that didn't. It was off by 78 K (16%; +58 K) in 18 lowest reported temperatures of growth, against 47 K for guessing, and by 267 K (50%; +255 K) in 8 of decomposition, or 126 K (24%; +37 K) with graphite, against 86 K. Temperatures outside 50 to 650 °C count as those ends, and without graphite 9 of the 15 precursors didn't decompose below 650 °C. Most of the processes that grew the metal burn the ligands of Ru, Rh or Ir, and none confirms the model's growth from a chloride, or of a silicide or an aluminide. The model also missed our pass mark on published processes for Co, Cu, Ni, Pt, W and four nitrides, with no silicide or aluminide among them. They were listed beforehand, but the model was then changed after runs on closely related cycles, and a few weren't calculated. In rev-vdW-DF2 it grew the metal in 13 of 15 that did (7 if every adsorbate crowds every other, and 4 in RPBE), though two of those were only a Cu precursor's own decomposition. The count stayed at 13 until more of nitrogen's steps were added, which made it 14, but that came after these results had been seen, so the gain is no test. It grew the metal in just 2 of 12 more that had been set aside as poorer tests. It grew a conducting nitride in 2 of 10 that did, and only from 450 °C. Of 28 that gave an oxide, another nitride or nothing, it wrongly grew the conductor in 11 (4 with that crowding), and nothing in 14. With O₂ or O₃ as the only co-reactant, all 12 processes of Co, Cu, Ni and W really gave oxides, but it gave the metal in 7. It was off by a mean 122 K (23% of the absolute temperature; +89 K with its sign) in 11 lowest reported temperatures of growth, most of all on the nitrides, against 79 K for guessing their median. In 11 temperatures of decomposition, many only bounds and none on Cu or Ni, it was off by 264 K (51%; +264 K), or 135 K (26%; +84 K) with graphite, against 66 K. Those figures count as 650 °C the 2 that didn't grow below that, and the 7 that didn't decompose (1 with graphite)."], "members": [{"member": "Al₃Ti(110)", "note": "None up to 923 K in RPBE. With shared crowding, 548 K. The precursor's carbon has no sink in the model's main runs, so any that stays shuts the face, and limits the growth by assumption. A lack of deposition by the precursor alone, or a window's upper end, is therefore no sign that it's stable. In the other limit, if its carbon can also become graphite with no barrier, which may be too easy, the precursor alone first goes on depositing at 350 °C in rev-vdW-DF2. Only bare C atoms and chains become graphite, so any other fragments can jam the face, and delay that by over 100 K. Near or below the simulated amounts of C*, DFT's layers rebuild the face or react, so their saturation is unsure, and a real face may go on reacting.", "rev-vdW-DF2": 498.0, "r²SCAN+rVV10": 573.0, "optB88-vdW": 548.0}, {"member": "γ-TiAl(110)", "note": "None up to 923 K in RPBE. With shared crowding, 698 K. The precursor's carbon has no sink in the model's main runs, so any that stays shuts the face, and limits the growth by assumption. A lack of deposition by the precursor alone, or a window's upper end, is therefore no sign that it's stable. In the other limit, if its carbon can also become graphite with no barrier, which may be too easy, the precursor alone first goes on depositing at 425 °C in rev-vdW-DF2. Only bare C atoms and chains become graphite, so any other fragments can jam the face, and delay that by over 100 K. Near or below the simulated amounts of C*, DFT's layers rebuild the face or react, so their saturation is unsure, and a real face may go on reacting.", "rev-vdW-DF2": 548.0, "r²SCAN+rVV10": 573.0, "optB88-vdW": 573.0}], "agreement": {"margin": 25.0, "all methods": {"on_each_member's_sign": {"agree": 2, "disagree": 0}, "on_each_pair's_order": {"agree": 0, "disagree": 0, "too_close_to_tell": 1}}, "r²SCAN+rVV10 against rev-vdW-DF2": {"on_each_member's_sign": {"agree": 2, "disagree": 0}, "on_each_pair's_order": {"agree": 0, "disagree": 0, "too_close_to_tell": 1}, "mean_difference": 50.0, "mean_absolute_difference_as_percent_of_the_mean_size": 9.6, "mean_absolute_difference_in_changes_between_members_as_percent_of_their_mean_size": 100.0}, "optB88-vdW against rev-vdW-DF2": {"on_each_member's_sign": {"agree": 2, "disagree": 0}, "on_each_pair's_order": {"agree": 0, "disagree": 0, "too_close_to_tell": 1}, "mean_difference": 37.5, "mean_absolute_difference_as_percent_of_the_mean_size": 7.2, "mean_absolute_difference_in_changes_between_members_as_percent_of_their_mean_size": 50.0}}}, {"quantity": "the lowest temperature at which the precursor by itself goes on depositing if its carbon can also become graphite with no barrier, in K", "methods_and_checks": ["Our own mean-field simulations of thermal ALD on one face of the film, every 25 °C from 50 to 650 °C, with rate constants from plane-wave DFT: rev-vdW-DF2's structures and vibrations, and each functional's single points. Doses are 10 Pa of the precursor for 2 s and 100 Pa of each co-reactant for 10 s. optB88-vdW is close kin to rev-vdW-DF2, and RPBE has no dispersion, which can give a molecule a false barrier to landing. The model has only the film's own surface and buries free carbon only where a quantity says so, so it can miss the decomposition that ends a real window. It assumes that by-products never return, so that an uphill cycle can run, that a dose of Si or B limits itself, and that just one layer of a compound film can react in a cycle, and mixes freely. It also assumes that H and a co-reactant's own species don't crowd the precursor's, though in DFT's layers they do. Many windows rest on that, so a note gives rev-vdW-DF2's value with shared crowding where it differs. Each cycle has its own list of steps, whose choice can change a carbon-bearing precursor's growth hundreds of times, and decide whether there is any. A full layer can jam, since a step's products need their whole size in it, which can give a false lack of growth. Growth can be very sensitive to those sizes: making one residue 7% smaller cut one cycle's a hundredfold, and giving fragments that differ only in H their own sizes, in place of one, moved some onsets by over 200 K, in several functionals alike. Growth counts as the film's where it's near its composition, the precursor doesn't go on depositing with its residues, and no one foreign solid stays favoured, with over one atom a nm² of its foreign elements on the face, through all the doses (in unlimited growth, the precursor's) of the last cycle, or of most of the last ones where they swing. One usually is after some dose, so a real film may be impure. Growth doesn't count as self-limited where a longer dose of the precursor, or of a co-reactant with Al or Zn, was found to raise the deposit steeply, to several layers. All four functionals put every checked deposition from a halide, a carbonyl or RuO4 too far uphill, by about half of its enthalpy's mean size, so a lack of growth, or etching, may be false even where they agree. This model missed our pass mark against published processes (70% of each outcome right, and temperatures within 50 K, better than guessing their median and 75% in order). So did an earlier version, whose cases guided its changes. It ran at its own doses, on flat faces, and is fitted to no case, but wasn't built blind to any. Growth counted, self-limited or not, at any temperature that the paper tried, unless one foreign solid stayed favoured. The figures are rev-vdW-DF2's. Its new cases are too few for a pass. Of 6 processes that grew the metal, it grew it in 3, but all of those are just old cases with one more dose. In 6 that grew an oxide or a nitride, it grew no metal, but nothing else either. For 7 precursors, its temperatures of decomposition were a mean 219 K from the published ones (42% of the absolute temperature; +162 K with its sign), or 120 K (23%; +40 K) if their carbon can become graphite, against 85 K for guessing their median. Many of the published ones are only upper bounds, and one is disputed. On the old cases, which are no test of the changes, it grew the metal in 19 of the 24 that did (RPBE in 4, and rev-vdW-DF2 in 2 if every adsorbate crowds every other), and wrongly in 3 of the 11 that didn't. It was off by 78 K (16%; +58 K) in 18 lowest reported temperatures of growth, against 47 K for guessing, and by 267 K (50%; +255 K) in 8 of decomposition, or 126 K (24%; +37 K) with graphite, against 86 K. Temperatures outside 50 to 650 °C count as those ends, and without graphite 9 of the 15 precursors didn't decompose below 650 °C. Most of the processes that grew the metal burn the ligands of Ru, Rh or Ir, and none confirms the model's growth from a chloride, or of a silicide or an aluminide. The model also missed our pass mark on published processes for Co, Cu, Ni, Pt, W and four nitrides, with no silicide or aluminide among them. They were listed beforehand, but the model was then changed after runs on closely related cycles, and a few weren't calculated. In rev-vdW-DF2 it grew the metal in 13 of 15 that did (7 if every adsorbate crowds every other, and 4 in RPBE), though two of those were only a Cu precursor's own decomposition. The count stayed at 13 until more of nitrogen's steps were added, which made it 14, but that came after these results had been seen, so the gain is no test. It grew the metal in just 2 of 12 more that had been set aside as poorer tests. It grew a conducting nitride in 2 of 10 that did, and only from 450 °C. Of 28 that gave an oxide, another nitride or nothing, it wrongly grew the conductor in 11 (4 with that crowding), and nothing in 14. With O₂ or O₃ as the only co-reactant, all 12 processes of Co, Cu, Ni and W really gave oxides, but it gave the metal in 7. It was off by a mean 122 K (23% of the absolute temperature; +89 K with its sign) in 11 lowest reported temperatures of growth, most of all on the nitrides, against 79 K for guessing their median. In 11 temperatures of decomposition, many only bounds and none on Cu or Ni, it was off by 264 K (51%; +264 K), or 135 K (26%; +84 K) with graphite, against 66 K. Those figures count as 650 °C the 2 that didn't grow below that, and the 7 that didn't decompose (1 with graphite)."], "members": [{"member": "Al₃Ti(110)", "note": "No temperature can be given in RPBE. The precursor's carbon has no sink in the model's main runs, so any that stays shuts the face, and limits the growth by assumption. A lack of deposition by the precursor alone, or a window's upper end, is therefore no sign that it's stable. In the other limit, if its carbon can also become graphite with no barrier, which may be too easy, the precursor alone first goes on depositing at 350 °C in rev-vdW-DF2. Only bare C atoms and chains become graphite, so any other fragments can jam the face, and delay that by over 100 K. Near or below the simulated amounts of C*, DFT's layers rebuild the face or react, so their saturation is unsure, and a real face may go on reacting.", "rev-vdW-DF2": 623.0, "r²SCAN+rVV10": 648.0, "optB88-vdW": 623.0}, {"member": "γ-TiAl(110)", "note": "No temperature can be given in RPBE. With shared crowding, 723 K. The precursor's carbon has no sink in the model's main runs, so any that stays shuts the face, and limits the growth by assumption. A lack of deposition by the precursor alone, or a window's upper end, is therefore no sign that it's stable. In the other limit, if its carbon can also become graphite with no barrier, which may be too easy, the precursor alone first goes on depositing at 425 °C in rev-vdW-DF2. Only bare C atoms and chains become graphite, so any other fragments can jam the face, and delay that by over 100 K. Near or below the simulated amounts of C*, DFT's layers rebuild the face or react, so their saturation is unsure, and a real face may go on reacting.", "rev-vdW-DF2": 698.0, "r²SCAN+rVV10": 773.0, "optB88-vdW": 698.0}], "agreement": {"margin": 25.0, "all methods": {"on_each_member's_sign": {"agree": 2, "disagree": 0}, "on_each_pair's_order": {"agree": 1, "disagree": 0}}, "r²SCAN+rVV10 against rev-vdW-DF2": {"on_each_member's_sign": {"agree": 2, "disagree": 0}, "on_each_pair's_order": {"agree": 1, "disagree": 0}, "mean_difference": 50.0, "mean_absolute_difference_as_percent_of_the_mean_size": 7.6, "mean_absolute_difference_in_changes_between_members_as_percent_of_their_mean_size": 66.7}, "optB88-vdW against rev-vdW-DF2": {"on_each_member's_sign": {"agree": 2, "disagree": 0}, "on_each_pair's_order": {"agree": 1, "disagree": 0}, "mean_difference": 0.0, "mean_absolute_difference_as_percent_of_the_mean_size": 0.0, "mean_absolute_difference_in_changes_between_members_as_percent_of_their_mean_size": 0.0}}}, {"quantity": "the width of the film's window of self-limited growth up to 400 °C, in K (25 for each temperature in it)", "methods_and_checks": ["Our own mean-field simulations of thermal ALD on one face of the film, every 25 °C from 50 to 650 °C, with rate constants from plane-wave DFT: rev-vdW-DF2's structures and vibrations, and each functional's single points. Doses are 10 Pa of the precursor for 2 s and 100 Pa of each co-reactant for 10 s. optB88-vdW is close kin to rev-vdW-DF2, and RPBE has no dispersion, which can give a molecule a false barrier to landing. The model has only the film's own surface and buries free carbon only where a quantity says so, so it can miss the decomposition that ends a real window. It assumes that by-products never return, so that an uphill cycle can run, that a dose of Si or B limits itself, and that just one layer of a compound film can react in a cycle, and mixes freely. It also assumes that H and a co-reactant's own species don't crowd the precursor's, though in DFT's layers they do. Many windows rest on that, so a note gives rev-vdW-DF2's value with shared crowding where it differs. Each cycle has its own list of steps, whose choice can change a carbon-bearing precursor's growth hundreds of times, and decide whether there is any. A full layer can jam, since a step's products need their whole size in it, which can give a false lack of growth. Growth can be very sensitive to those sizes: making one residue 7% smaller cut one cycle's a hundredfold, and giving fragments that differ only in H their own sizes, in place of one, moved some onsets by over 200 K, in several functionals alike. Growth counts as the film's where it's near its composition, the precursor doesn't go on depositing with its residues, and no one foreign solid stays favoured, with over one atom a nm² of its foreign elements on the face, through all the doses (in unlimited growth, the precursor's) of the last cycle, or of most of the last ones where they swing. One usually is after some dose, so a real film may be impure. Growth doesn't count as self-limited where a longer dose of the precursor, or of a co-reactant with Al or Zn, was found to raise the deposit steeply, to several layers. All four functionals put every checked deposition from a halide, a carbonyl or RuO4 too far uphill, by about half of its enthalpy's mean size, so a lack of growth, or etching, may be false even where they agree. This model missed our pass mark against published processes (70% of each outcome right, and temperatures within 50 K, better than guessing their median and 75% in order). So did an earlier version, whose cases guided its changes. It ran at its own doses, on flat faces, and is fitted to no case, but wasn't built blind to any. Growth counted, self-limited or not, at any temperature that the paper tried, unless one foreign solid stayed favoured. The figures are rev-vdW-DF2's. Its new cases are too few for a pass. Of 6 processes that grew the metal, it grew it in 3, but all of those are just old cases with one more dose. In 6 that grew an oxide or a nitride, it grew no metal, but nothing else either. For 7 precursors, its temperatures of decomposition were a mean 219 K from the published ones (42% of the absolute temperature; +162 K with its sign), or 120 K (23%; +40 K) if their carbon can become graphite, against 85 K for guessing their median. Many of the published ones are only upper bounds, and one is disputed. On the old cases, which are no test of the changes, it grew the metal in 19 of the 24 that did (RPBE in 4, and rev-vdW-DF2 in 2 if every adsorbate crowds every other), and wrongly in 3 of the 11 that didn't. It was off by 78 K (16%; +58 K) in 18 lowest reported temperatures of growth, against 47 K for guessing, and by 267 K (50%; +255 K) in 8 of decomposition, or 126 K (24%; +37 K) with graphite, against 86 K. Temperatures outside 50 to 650 °C count as those ends, and without graphite 9 of the 15 precursors didn't decompose below 650 °C. Most of the processes that grew the metal burn the ligands of Ru, Rh or Ir, and none confirms the model's growth from a chloride, or of a silicide or an aluminide. The model also missed our pass mark on published processes for Co, Cu, Ni, Pt, W and four nitrides, with no silicide or aluminide among them. They were listed beforehand, but the model was then changed after runs on closely related cycles, and a few weren't calculated. In rev-vdW-DF2 it grew the metal in 13 of 15 that did (7 if every adsorbate crowds every other, and 4 in RPBE), though two of those were only a Cu precursor's own decomposition. The count stayed at 13 until more of nitrogen's steps were added, which made it 14, but that came after these results had been seen, so the gain is no test. It grew the metal in just 2 of 12 more that had been set aside as poorer tests. It grew a conducting nitride in 2 of 10 that did, and only from 450 °C. Of 28 that gave an oxide, another nitride or nothing, it wrongly grew the conductor in 11 (4 with that crowding), and nothing in 14. With O₂ or O₃ as the only co-reactant, all 12 processes of Co, Cu, Ni and W really gave oxides, but it gave the metal in 7. It was off by a mean 122 K (23% of the absolute temperature; +89 K with its sign) in 11 lowest reported temperatures of growth, most of all on the nitrides, against 79 K for guessing their median. In 11 temperatures of decomposition, many only bounds and none on Cu or Ni, it was off by 264 K (51%; +264 K), or 135 K (26%; +84 K) with graphite, against 66 K. Those figures count as 650 °C the 2 that didn't grow below that, and the 7 that didn't decompose (1 with graphite)."], "members": [{"member": "Al₃Ti(110)", "note": "The precursor's carbon has no sink in the model's main runs, so any that stays shuts the face, and limits the growth by assumption. A lack of deposition by the precursor alone, or a window's upper end, is therefore no sign that it's stable. In the other limit, if its carbon can also become graphite with no barrier, which may be too easy, the precursor alone first goes on depositing at 350 °C in rev-vdW-DF2. Only bare C atoms and chains become graphite, so any other fragments can jam the face, and delay that by over 100 K. Near or below the simulated amounts of C*, DFT's layers rebuild the face or react, so their saturation is unsure, and a real face may go on reacting.", "rev-vdW-DF2": 0.0, "r²SCAN+rVV10": 0.0, "optB88-vdW": 0.0, "RPBE": 0.0}, {"member": "γ-TiAl(110)", "note": "The precursor's carbon has no sink in the model's main runs, so any that stays shuts the face, and limits the growth by assumption. A lack of deposition by the precursor alone, or a window's upper end, is therefore no sign that it's stable. In the other limit, if its carbon can also become graphite with no barrier, which may be too easy, the precursor alone first goes on depositing at 425 °C in rev-vdW-DF2. Only bare C atoms and chains become graphite, so any other fragments can jam the face, and delay that by over 100 K. Near or below the simulated amounts of C*, DFT's layers rebuild the face or react, so their saturation is unsure, and a real face may go on reacting.", "rev-vdW-DF2": 0.0, "r²SCAN+rVV10": 0.0, "optB88-vdW": 0.0, "RPBE": 0.0}], "agreement": {"margin": 25.0, "all methods but RPBE": {"on_each_member's_sign": {"agree": 0, "disagree": 0, "too_close_to_tell": 2}, "on_each_pair's_order": {"agree": 0, "disagree": 0, "too_close_to_tell": 1}}, "all methods": {"on_each_member's_sign": {"agree": 0, "disagree": 0, "too_close_to_tell": 2}, "on_each_pair's_order": {"agree": 0, "disagree": 0, "too_close_to_tell": 1}}, "r²SCAN+rVV10 against rev-vdW-DF2": {"on_each_member's_sign": {"agree": 0, "disagree": 0, "too_close_to_tell": 2}, "on_each_pair's_order": {"agree": 0, "disagree": 0, "too_close_to_tell": 1}, "mean_difference": 0.0, "mean_absolute_difference_as_percent_of_the_mean_size": null, "mean_absolute_difference_in_changes_between_members_as_percent_of_their_mean_size": null}, "optB88-vdW against rev-vdW-DF2": {"on_each_member's_sign": {"agree": 0, "disagree": 0, "too_close_to_tell": 2}, "on_each_pair's_order": {"agree": 0, "disagree": 0, "too_close_to_tell": 1}, "mean_difference": 0.0, "mean_absolute_difference_as_percent_of_the_mean_size": null, "mean_absolute_difference_in_changes_between_members_as_percent_of_their_mean_size": null}, "RPBE against rev-vdW-DF2": {"on_each_member's_sign": {"agree": 0, "disagree": 0, "too_close_to_tell": 2}, "on_each_pair's_order": {"agree": 0, "disagree": 0, "too_close_to_tell": 1}, "mean_difference": 0.0, "mean_absolute_difference_as_percent_of_the_mean_size": null, "mean_absolute_difference_in_changes_between_members_as_percent_of_their_mean_size": null}}}]}